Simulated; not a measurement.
{"formula": "Fr2AgSbI6", "space_group": "Fm-3m", "property": "orbital make-up of the electronic states", "method": {"name": "r²SCAN+rVV10, with Löwdin's projections of the states", "program": "our DFT code", "known_error": "In our tests on 61 crystals, our DFT code and VASP agreed within 0.05 eV on a centre and 1 point on a share nine times in ten, but another choice of orbitals often changes a share by 10 to 60% of itself, and typically moves a centre by 0.1 eV, or by 0.3 for an early metal's d and 0.7 for a metal's p."}, "notes": ["Our DFT code projects the states on free atoms' orbitals, made orthogonal by Löwdin's method, and our own script averages over energy, so counts and shares are approximate.", "A shell's centre is the mean energy of the middle 80% of its filled states, over all its element's atoms, and its marks are the means around their 10% and 90% points. Its count includes its share of the bonds, so a formally empty shell has one too.", "Energies are from the valence-band top, and states are counted down to −12 eV, or −17 for Sb 5s, Sb 5p and I 5p. A shell may have gaps between its marks, so its centre is a mean and needn't be a level. Weight in a distant band can pull a mark far out, and the centre too.", "The shares of the highest filled and the lowest empty state are means over any states that are degenerate with them. Those within 0.3 eV can differ, since a flatter band nearby can outweigh that state.", "The rest of the states lies in shells that aren't named, such as most elements' outer s, or in no orbital, as between the atoms. At the lowest empty state it is so large that the named shells are a poor description. Most metals' empty p shells aren't projected on, so their neighbours' counts and shares take in part of that weight.", "These states are calculated without spin–orbit coupling, which would split I 5p and Sb 5p.", "The remaining notes are on the crystal's structure and ground state.", "Nearly all the compounds of Fr from which the hull is built are copies of like elements' compounds, so a missing competing phase is likelier than usual.", "r²SCAN+rVV10 puts Cu's and Ag's filled d levels too high, so such a compound's gap is typically 1 to 2 eV too narrow, and can close."], "values": {"filled_shells": {"Ag 4d": {"electrons_per_atom": 9.9, "centre_eV": -3.77, "lower_mark_eV": -4.6, "upper_mark_eV": -2.1}, "Sb 5s": {"electrons_per_atom": 2.0, "centre_eV": -8.81, "lower_mark_eV": -13.1, "upper_mark_eV": -1.6}, "Sb 5p": {"electrons_per_atom": 2.5, "centre_eV": null, "lower_mark_eV": null, "upper_mark_eV": -1.9}, "I 5p": {"electrons_per_atom": 5.4, "centre_eV": -2.18, "lower_mark_eV": -4.4, "upper_mark_eV": -1.2}}, "shares_within_0.3_eV_of_the_valence_band_top_percent": {"I 5p": 71, "Sb 5s": 13, "Ag 4d": 12, "Sb 5p": 2, "the rest": 2}, "shares_within_0.3_eV_of_the_conduction_band_bottom_percent": {"Sb 5p": 50, "I 5p": 11, "the rest": 38}, "shares_of_the_highest_filled_state_percent": {"I 5p": 71, "Ag 4d": 14, "Sb 5s": 13, "the rest": 2}, "shares_of_the_lowest_empty_state_percent": {"Sb 5p": 53, "I 5p": 5, "the rest": 42}}, "structure": {"cell": {"a": 11.932}, "sites": [["Fr", "8c", 0.25, 0.25, 0.25], ["Ag", "4a", 0, 0, 0], ["Sb", "4b", 0.5, 0.5, 0.5], ["I", "24e", 0.2482, 0, 0]], "relaxed_in": "r²SCAN+rVV10", "starting_structure": "a guess, made by putting other elements into another crystal's structure, with its cell estimated from like compounds, by learned potentials and a fit to DFT's volumes"}, "ground_state": {"method": "r²SCAN+rVV10", "program": "our DFT code", "energy_above_hull_meV_per_atom": 11, "magnetic_order": "none"}, "notes_on_the_results": {"notes": ["Part of Sb 5p lies far down, among the s bands, which pull its lower mark down to −11.0 eV, and can pull its centre too, which comes out at −4.57 eV, so neither is given as a value."]}, "run_times": {"this_property": ["Our DFT code, r²SCAN+rVV10 single point with density of states (10 atoms, 5×5×5 k-mesh, 8×8×8 k-mesh for the density of states): 23 s on 16 vCPUs (Intel Xeon)."]}}